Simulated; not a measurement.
{"material": "Fd-3m YIr₂(111) on P-3m1 Ge₂As₂Te₅(0001)", "family": "metals on semiconductors and insulators", "design": {"substrate": "Ge2As2Te5", "film": "YIr2", "fit": 1}, "method": "One abrupt interface between two stoichiometric slabs in vacuum, at 0 K, with the film strained to the substrate. Indices are on the axes of each space group's standard setting. Each crystal was relaxed beforehand in r²SCAN+rVV10 in VASP. The learned potential PET-MAD ranked its faces and endings, and with D3 chose the arrangement, and but for magnetic metals and some other magnets set the film's thinning and inner displacements and each slab's far face, which DFT holds as they are. r²SCAN+rVV10 in our DFT code (PAW, 480 eV, dipole correction) relaxed up to 6 Å on each side of the interface, and the same atoms of each slab alone, for up to three pairs of endings. The values are those of the pair with the highest work of separation less the cost of its two cuts, which is the potential's less what the bare slabs gain in DFT. That pair's bare film is then compared, by its shape, with a table, made once beforehand, of the substrates that this library's calculations relaxed for the same cut of its face. Here the most like of them lies clearly above the lowest in a cell that tiles this one, of those with no more paired anions. So the film is also started from that lowest slab, strained to fit, and relaxed and run in the same way as the search's. It ends 0.14 J/m² lower, so the work of separation, the film's bare levels and the dipole are that film's. Band edges are those of the unstrained bulk crystals in HSE06, plus any spin–orbit shift, lined up by the atoms' potentials in each slab's middle, and followed to the interface along any field there. The spin–orbit shifts of Ge₂As₂Te₅ are HSE06's own, on that build. They're how far the whole zone's edges move, against the mean potential, when the coupling is turned on.", "check_against_measurements": {"summary": "The barriers were compared with published measurements on 249 pairs, whatever face was measured and with a pair's two barriers related by its measured gap, and were 0.45 eV off for electrons and 0.53 for holes (root mean square), with the largest misses on wide gaps. Their differences between two substrates under one metal beat predicting none, though for electrons only narrowly without the gaps of over 5 eV, but those between two metals on one substrate didn't: they were 0.44 eV off against 0.38, though 70% of those measured at 0.2 eV or more had the right sign. The works were compared with those of 62 pairs, mostly from liquid drops on ceramics or glass and then raised by 28% (the median by which the solid metals' calculated surface energies exceed their liquids' measured surface tensions), and were 0.76 J/m² too high on average, most of all on nitrides, SiC and diamond, and their differences were worse than predicting none (1.04 against 0.54 J/m²). The dipole is unchecked. Where two metals' barriers were calculated to differ by 0.65 eV or more, the measured difference was typically a third of that, so a ranking of metals is the calculation's, and may not hold in real contacts. The 25 electron barriers that were calculated at 0.6 eV or less, with 1.5 eV or more for holes, were 0.5 eV too low on average. About a fifth of the library was added after this comparison: most of its magnets, ordered alloys and semimetals, every crystal of over 24 atoms, and those with Pr, Nd or a noble gas. Eleven electron barriers with those metals, seven of them Cr's, were then 0.77 eV off, or 0.43 without Cr on BN, which was 2.2 eV too low. Three more were stopped unfinished.", "properties": {"electron barrier": {"bar": "missed, with an error in a change of substrate of 0.63 eV, against a bar of 0.40 and 1.31 for predicting no change", "least_change_taken_as_resolved": "0.65 eV"}, "hole barrier": {"bar": "missed, with an error in a change of substrate of 0.80 eV, against a bar of 0.40 and 1.71 for predicting no change", "least_change_taken_as_resolved": "0.8 eV"}}, "failed": {"a barrier's change between two metals on one substrate": "an error of 0.44 eV, against a bar of 0.40 and 0.38 for predicting no change", "work of separation": "an error in a change of 1.04 J/m², against a bar of 0.45 and 0.54 for predicting no change"}}, "known_limit": "Against measurements of liquid metals on crystals with a gap, this method's works of separation did worse than predicting no change. They are those of ideal, clean faces, and can be many times the measured ones, above all on diamond, SiC and nitrides.", "warnings": ["Nothing tests how far the two crystals would react in time, or whether this interface could be grown. Other faces, endings or oxygen contents can give very different values."], "caution": "Some of these results are doubtful; see the notes after them.", "substrate": {"formula": "Ge2As2Te5", "space_group": "P-3m1", "lattice_lengths_A": [4.111, 4.111, 16.885], "face": "(0001)", "cells_in_the_ending": 1, "outer_planes_before_relaxing": "Te, As at 1.5 Å", "on_the_relaxed_bare_face": "each element's outermost atom lies at a depth of 0.0 Å for Te, 1.5 Å for As and 5.1 Å for Ge", "hse06_gap_eV": 0.41, "r2scan_rvv10_gap_without_spin_orbit_coupling_eV": 0.33, "spin_orbit_coupling_included": true, "bare_ionisation_energy_eV": 4.69, "bare_electron_affinity_eV": 4.28}, "film": {"formula": "YIr2", "space_group": "Fd-3m", "lattice_lengths_A": [7.514, 7.514, 7.514], "face": "(111)", "cells_in_the_ending": 1, "outer_planes_before_relaxing": "Ir, Y at 0.5 Å, Ir₃ at 2.2 Å", "on_the_relaxed_bare_face": "each element's outermost atom lies at a depth of 0.0 Å for Ir and 0.3 Å for Y", "note": "The lattice lengths are the unstrained crystal's, and the bare levels the strained film's.", "bare_work_function_eV": 3.96}, "fit": "4 cells of YIr₂(111) on 7 of Ge₂As₂Te₅(0001), with [1-10] along [5-4-10], in 102.5 Å² and 198 atoms; the film is strained by +2.4% and +2.4% in the plane and −1.6% along its normal", "values": {"electron_barrier_eV": 0.02, "hole_barrier_eV": 0.38, "work_of_separation_J_per_m2": 1.82, "shortest_distance_across_A": 2.45, "interface_dipole_eV": -0.35}, "standard_errors": {"electron_barrier_eV": 0.29, "hole_barrier_eV": 0.29, "work_of_separation_J_per_m2": 0.09, "shortest_distance_across_A": 0.08, "interface_dipole_eV": 1.04}, "definitions": {"electron_barrier_eV": "The substrate's conduction edge less the Fermi level.", "hole_barrier_eV": "The Fermi level less the substrate's valence edge.", "work_of_separation_J_per_m2": "The energy to part the interface into two relaxed slabs, with the film still strained.", "shortest_distance_across_A": "The shortest distance between an atom of the substrate and one of the film.", "interface_dipole_eV": "How far joining raises the film's levels against the substrate's, from where a common vacuum level puts them.", "standard_errors": "Rough allowances for tied endings or joined cells, a field in a slab, charge in r²SCAN's bands or a semimetal's gap on the k-mesh. They aren't statistical, and leave out the method's own error."}, "search": ["the learned potential PET-MAD, with D3's dispersion, relaxed 48 placings of 3 pairs of endings, and has a work of separation of 2.08 J/m² for this one, against its own bare slabs", "Ge₂As₂Te₅ ends, before relaxing and in one cell of its face, in Te, As at 1.5 Å", "YIr₂ ends, before relaxing and in one cell of its face, in Ir, Y at 0.5 Å, Ir₃ at 2.2 Å"], "other_endings": ["with YIr₂ ending in Y, Ir at 0.5 Å, Y at 1.1 Å, Ir₃ at 2.7 Å, the search's own cells rank 0.02 J/m² behind in the same DFT, and that pair was taken no further", "with YIr₂ ending in Y, Ir₃ at 1.6 Å, the search's own cells rank 0.02 J/m² behind in the same DFT, and that pair was taken no further", "another pair of endings ties with the first, in this ranking or in the potential's alone, so its values could have come first"], "bonding": "shortest distance across 2.45 Å (Ir–Te, the film's atom first); contacts within 1.17 times their covalent radii and 0.7 Å of both atoms' shortest: Ir–Te 6.8 per nm² at 2.45–2.67 Å, Y–Te 5.9 per nm² at 3.04–3.30 Å", "structure": {"cell_A": [[-2.056, 10.681, 0.0], [-8.222, -7.12, 0.0], [0.0, 0.0, 60.48]], "symbols": "Te As Te Ge Te Ge Te As Te Te As Te Ge Te Ge Te As Te Te As Te Ge Te Ge Te As Te Te As Te Ge Te Ge Te As Te Te As Te Ge Te Ge Te As Te Te As Te Ge Te Ge Te As Te Te As Te Ge Te Ge Te As Te Te As Te Ge Te Ge Te As Te Te As Te Ge Te Ge Te As Te Te As Te Ge Te Ge Te As Te Te As Te Ge Te Ge Te As Te Te As Te Ge Te Ge Te As Te Te As Te Ge Te Ge Te As Te Te As Te Ge Te Ge Te As Te Y Ir Ir Ir Y Ir Y Ir Ir Ir Y Ir Y Ir Ir Ir Y Ir Y Ir Ir Ir Y Ir Y Ir Ir Ir Y Ir Y Ir Ir Ir Y Ir Y Ir Ir Ir Y Ir Y Ir Ir Ir Y Ir Y Ir Ir Ir Y Ir Y Ir Ir Ir Y Ir Y Ir Ir Ir Y Ir Y Ir Ir Ir Y Ir", "substrate_atoms": 126, "positions_from_the_learned_potential_A": [[-4.11, -2.37, 7.87], [-6.17, -3.56, 9.43], [-6.16, -1.19, 11.26], [-4.11, -2.37, 12.96], [-6.17, -3.56, 14.73], [-6.17, -1.19, 16.5], [-4.11, -2.37, 18.21], [-6.17, -3.56, 20.07], [-6.17, -1.19, 21.61], [-4.11, -2.37, 24.74], [-6.17, -3.56, 26.27], [-6.17, -1.19, 28.14], [-4.11, -2.37, 29.84], [-6.17, -3.56, 31.62], [-6.17, -1.19, 33.39], [-4.11, -2.36, 35.2], [-6.36, -3.69, 36.92], [-6.18, -1.01, 38.8], [-6.17, 1.19, 7.87], [-8.22, 0.0, 9.43], [-8.22, 2.37, 11.26], [-6.17, 1.19, 12.96], [-8.22, -0.0, 14.73], [-8.22, 2.37, 16.5], [-6.17, 1.19, 18.21], [-8.22, -0.0, 20.07], [-8.22, 2.37, 21.61], [-6.17, 1.19, 24.74], [-8.22, -0.0, 26.27], [-8.22, 2.37, 28.14], [-6.17, 1.19, 29.84], [-8.22, -0.0, 31.62], [-8.22, 2.37, 33.39], [-6.23, 1.16, 35.15], [-8.02, -0.11, 36.91], [-8.01, 2.13, 38.57], [-2.05, 1.19, 7.87], [-4.11, 0.0, 9.43], [-4.11, 2.37, 11.26], [-2.06, 1.19, 12.96], [-4.11, -0.0, 14.73], [-4.11, 2.37, 16.5], [-2.06, 1.19, 18.21], [-4.11, -0.0, 20.07], [-4.11, 2.37, 21.61], [-2.06, 1.19, 24.74], [-4.11, -0.0, 26.27], [-4.11, 2.37, 28.14], [-2.06, 1.19, 29.84], [-4.11, -0.0, 31.62], [-4.11, 2.37, 33.39], [-2.05, 1.18, 35.2], [-4.07, 0.06, 36.84], [-4.02, 2.68, 38.58], [-4.11, 4.75, 7.87], [-6.17, 3.56, 9.43], [-6.16, 5.94, 11.26], [-4.11, 4.75, 12.96], [-6.17, 3.56, 14.73], [-6.17, 5.93, 16.5], [-4.11, 4.75, 18.21], [-6.17, 3.56, 20.07], [-6.17, 5.93, 21.61], [-4.11, 4.75, 24.74], [-6.17, 3.56, 26.27], [-6.17, 5.93, 28.14], [-4.11, 4.75, 29.84], [-6.17, 3.56, 31.62], [-6.17, 5.93, 33.39], [-4.07, 4.71, 35.16], [-6.18, 3.56, 37.02], [-6.47, 5.87, 38.57], [-8.22, 4.75, 7.87], [-8.22, -7.12, 9.43], [-8.22, -4.75, 11.26], [-8.22, 4.75, 12.96], [0.0, 0.0, 14.73], [-8.22, -4.75, 16.5], [-8.22, 4.75, 18.21], [0.0, 0.0, 20.07], [-8.22, -4.75, 21.61], [-8.22, 4.75, 24.74], [0.0, 0.0, 26.27], [-8.22, -4.75, 28.14], [-8.22, 4.75, 29.84], [0.0, 0.0, 31.62], [-8.22, -4.75, 33.39], [-8.22, 4.81, 35.15], [-10.26, 3.49, 36.84], [-8.05, -4.83, 38.83], [-8.22, -2.37, 7.87], [-2.05, 3.56, 9.43], [-2.05, 5.94, 11.26], [-8.22, -2.37, 12.96], [-2.06, 3.56, 14.73], [-2.06, 5.93, 16.5], [-8.22, -2.37, 18.21], [-2.06, 3.56, 20.07], [-2.06, 5.93, 21.61], [-8.22, -2.37, 24.74], [-2.06, 3.56, 26.27], [-2.06, 5.93, 28.14], [-8.22, -2.37, 29.84], [-2.06, 3.56, 31.62], [-2.06, 5.93, 33.39], [-8.23, -2.38, 35.11], [-2.09, 3.79, 36.91], [-2.2, 5.83, 38.82], [-2.05, 8.31, 7.87], [-4.11, 7.12, 9.43], [-2.05, -1.19, 11.26], [-2.06, 8.31, 12.96], [-4.11, 7.12, 14.73], [-2.06, -1.19, 16.5], [-2.06, 8.31, 18.21], [-4.11, 7.12, 20.07], [-2.06, -1.19, 21.61], [-2.06, 8.31, 24.74], [-4.11, 7.12, 26.27], [-2.06, -1.19, 28.14], [-2.06, 8.31, 29.84], [-4.11, 7.12, 31.62], [-2.06, -1.19, 33.39], [-2.07, 8.3, 35.19], [-4.2, 7.13, 36.84], [-2.06, -1.18, 38.31], [-2.02, 7.11, 52.61], [-7.15, -3.61, 51.23], [-1.57, 4.43, 51.23], [-7.67, -0.86, 51.23], [-2.04, 7.11, 49.5], [-8.2, -2.39, 49.16], [-3.06, 4.14, 48.58], [-9.23, -1.2, 46.99], [-3.58, 6.81, 46.99], [-8.72, -3.87, 46.99], [-3.06, 4.14, 45.31], [-2.01, 7.09, 44.88], [-8.2, -2.39, 44.28], [-3.04, 8.28, 42.79], [-8.73, 0.29, 42.68], [-2.5, 5.63, 42.7], [-8.21, -2.38, 40.97], [-3.1, 4.11, 40.62], [-1.0, 1.77, 52.61], [-8.17, 1.73, 51.23], [-2.6, 9.77, 51.23], [-8.69, 4.48, 51.23], [-1.01, 1.77, 49.5], [-9.23, 2.95, 49.16], [-2.04, -1.2, 48.58], [-8.21, -6.54, 46.99], [-2.55, 1.47, 46.99], [-9.74, 1.47, 46.99], [-2.04, -1.2, 45.36], [-1.01, 1.79, 44.88], [-9.22, 2.96, 44.34], [-2.04, 2.93, 42.68], [-7.72, -5.02, 42.7], [-1.53, 0.32, 42.79], [-9.34, 3.06, 41.11], [-2.03, -1.2, 40.77], [-6.13, 3.55, 52.61], [-3.03, -0.05, 51.23], [-5.68, 0.87, 51.23], [-3.56, 2.7, 51.23], [-6.15, 3.55, 49.5], [-4.09, 1.17, 49.16], [-7.18, 0.58, 48.58], [-5.12, 2.36, 46.99], [-7.69, 3.25, 46.99], [-4.61, -0.31, 46.99], [-7.18, 0.57, 45.3], [-6.15, 3.55, 44.87], [-4.1, 1.18, 44.34], [-7.15, 4.71, 42.69], [-4.64, 3.82, 42.69], [-6.66, 2.1, 42.68], [-4.13, 1.02, 41.1], [-7.18, 0.63, 40.62], [-5.11, -1.79, 52.61], [-4.06, 5.29, 51.23], [-6.71, 6.21, 51.23], [-4.58, 8.04, 51.23], [-5.12, -1.79, 49.5], [-5.12, 6.51, 49.16], [-6.15, -4.76, 48.58], [-4.1, -2.98, 46.99], [-6.66, -2.09, 46.99], [-5.63, 5.03, 46.99], [-6.15, -4.75, 45.31], [-5.14, -1.81, 44.88], [-5.12, 6.5, 44.34], [-6.16, -0.66, 42.7], [-3.6, -1.53, 42.79], [-5.61, -3.27, 42.67], [-4.97, 6.54, 41.1], [-6.11, -4.78, 40.62]], "relaxed_positions_A": [[-4.11, -2.37, 7.87], [-6.17, -3.56, 9.43], [-6.16, -1.19, 11.26], [-4.11, -2.37, 12.96], [-6.17, -3.56, 14.73], [-6.17, -1.19, 16.5], [-4.11, -2.37, 18.21], [-6.17, -3.56, 20.07], [-6.17, -1.19, 21.61], [-4.11, -2.37, 24.74], [-6.17, -3.56, 26.27], [-6.17, -1.19, 28.14], [-4.11, -2.37, 29.84], [-6.17, -3.56, 31.62], [-6.17, -1.19, 33.39], [-4.12, -2.41, 35.12], [-6.35, -3.66, 36.96], [-6.17, -1.01, 38.77], [-6.17, 1.19, 7.87], [-8.22, 0.0, 9.43], [-8.22, 2.37, 11.26], [-6.17, 1.19, 12.96], [-8.22, 0.0, 14.73], [-8.22, 2.37, 16.5], [-6.17, 1.19, 18.21], [-8.22, 0.0, 20.07], [-8.22, 2.37, 21.61], [-6.17, 1.19, 24.74], [-8.22, 0.0, 26.27], [-8.22, 2.37, 28.14], [-6.17, 1.19, 29.84], [-8.22, 0.0, 31.62], [-8.22, 2.37, 33.39], [-6.19, 1.19, 35.08], [-8.02, -0.1, 36.94], [-7.93, 2.09, 38.59], [-2.05, 1.19, 7.87], [-4.11, 0.0, 9.43], [-4.11, 2.37, 11.26], [-2.06, 1.19, 12.96], [-4.11, 0.0, 14.73], [-4.11, 2.37, 16.5], [-2.06, 1.19, 18.21], [-4.11, 0.0, 20.07], [-4.11, 2.37, 21.61], [-2.06, 1.19, 24.74], [-4.11, 0.0, 26.27], [-4.11, 2.37, 28.14], [-2.06, 1.19, 29.84], [-4.11, 0.0, 31.62], [-4.11, 2.37, 33.39], [-2.09, 1.2, 35.12], [-4.01, 0.14, 36.82], [-4.0, 2.74, 38.58], [-4.11, 4.75, 7.87], [-6.17, 3.56, 9.43], [-6.16, 5.94, 11.26], [-4.11, 4.75, 12.96], [-6.17, 3.56, 14.73], [-6.17, 5.93, 16.5], [-4.11, 4.75, 18.21], [-6.17, 3.56, 20.07], [-6.17, 5.93, 21.61], [-4.11, 4.75, 24.74], [-6.17, 3.56, 26.27], [-6.17, 5.93, 28.14], [-4.11, 4.75, 29.84], [-6.17, 3.56, 31.62], [-6.17, 5.93, 33.39], [-4.11, 4.73, 35.06], [-6.16, 3.57, 36.96], [-6.53, 5.84, 38.58], [-8.22, 4.75, 7.87], [-8.22, -7.12, 9.43], [-8.22, -4.75, 11.26], [-8.22, 4.75, 12.96], [0.0, 0.0, 14.73], [-8.22, -4.75, 16.5], [-8.22, 4.75, 18.21], [0.0, 0.0, 20.07], [-8.22, -4.75, 21.61], [-8.22, 4.75, 24.74], [0.0, 0.0, 26.27], [-8.22, -4.75, 28.14], [-8.22, 4.75, 29.84], [0.0, 0.0, 31.62], [-8.22, -4.75, 33.39], [-8.21, 4.75, 35.07], [-10.19, 3.43, 36.81], [-8.06, -4.84, 38.77], [-8.22, -2.37, 7.87], [-2.05, 3.56, 9.43], [-2.05, 5.94, 11.26], [-8.22, -2.37, 12.96], [-2.06, 3.56, 14.73], [-2.06, 5.93, 16.5], [-8.22, -2.37, 18.21], [-2.06, 3.56, 20.07], [-2.06, 5.93, 21.61], [-8.22, -2.37, 24.74], [-2.06, 3.56, 26.27], [-2.06, 5.93, 28.14], [-8.22, -2.37, 29.84], [-2.06, 3.56, 31.62], [-2.06, 5.93, 33.39], [-8.22, -2.39, 35.09], [-2.04, 3.77, 36.96], [-2.2, 5.83, 38.77], [-2.05, 8.31, 7.87], [-4.11, 7.12, 9.43], [-2.05, -1.19, 11.26], [-2.06, 8.31, 12.96], [-4.11, 7.12, 14.73], [-2.06, -1.19, 16.5], [-2.06, 8.31, 18.21], [-4.11, 7.12, 20.07], [-2.06, -1.19, 21.61], [-2.06, 8.31, 24.74], [-4.11, 7.12, 26.27], [-2.06, -1.19, 28.14], [-2.06, 8.31, 29.84], [-4.11, 7.12, 31.62], [-2.06, -1.19, 33.39], [-2.04, 8.31, 35.13], [-4.27, 7.14, 36.81], [-2.04, -1.18, 38.28], [-2.03, 7.12, 52.61], [-7.15, -3.61, 51.23], [-1.57, 4.43, 51.23], [-7.67, -0.86, 51.23], [-2.04, 7.11, 49.5], [-8.21, -2.38, 49.16], [-3.07, 4.14, 48.58], [-9.24, -1.19, 46.99], [-3.58, 6.81, 46.99], [-8.72, -3.87, 46.99], [-3.06, 4.14, 45.3], [-2.02, 7.1, 44.88], [-8.21, -2.38, 44.29], [-3.04, 8.3, 42.79], [-8.74, 0.29, 42.69], [-2.52, 5.63, 42.73], [-8.21, -2.37, 40.96], [-3.11, 4.15, 40.63], [-1.0, 1.77, 52.61], [-8.18, 1.73, 51.23], [-2.6, 9.77, 51.23], [-8.7, 4.48, 51.23], [-1.01, 1.77, 49.5], [-9.23, 2.96, 49.16], [-2.04, -1.2, 48.58], [-8.21, -6.53, 46.99], [-2.55, 1.47, 46.99], [-9.75, 1.47, 46.99], [-2.04, -1.2, 45.36], [-1.03, 1.78, 44.88], [-9.22, 2.97, 44.32], [-2.03, 2.95, 42.69], [-7.74, -5.02, 42.71], [-1.55, 0.29, 42.8], [-9.38, 3.07, 41.08], [-2.05, -1.21, 40.73], [-6.14, 3.55, 52.61], [-3.04, -0.05, 51.23], [-5.68, 0.87, 51.23], [-3.56, 2.7, 51.23], [-6.15, 3.55, 49.5], [-4.1, 1.18, 49.16], [-7.18, 0.58, 48.58], [-5.13, 2.37, 46.99], [-7.69, 3.25, 46.99], [-4.61, -0.31, 46.99], [-7.18, 0.57, 45.3], [-6.15, 3.54, 44.87], [-4.11, 1.19, 44.32], [-7.14, 4.72, 42.69], [-4.65, 3.84, 42.7], [-6.67, 2.08, 42.72], [-4.12, 1.01, 41.08], [-7.16, 0.62, 40.63], [-5.11, -1.79, 52.61], [-4.06, 5.29, 51.23], [-6.71, 6.21, 51.23], [-4.59, 8.04, 51.23], [-5.12, -1.79, 49.5], [-5.12, 6.52, 49.16], [-6.15, -4.76, 48.58], [-4.1, -2.97, 46.99], [-6.67, -2.09, 46.99], [-5.64, 5.03, 46.99], [-6.16, -4.76, 45.29], [-5.14, -1.81, 44.88], [-5.12, 6.5, 44.33], [-6.16, -0.66, 42.71], [-3.6, -1.52, 42.79], [-5.64, -3.28, 42.7], [-4.96, 6.57, 41.08], [-6.14, -4.8, 40.63]], "largest_force_eV_per_A": 0.024}, "notes_on_the_results": {"warnings": ["The Fermi level has reached r²SCAN's own conduction band, whose carriers hold it back, so the barriers are less sure. The edges are read just behind the relaxed atoms.", "Alone, the slab of YIr₂ has rearranged, moving an atom of Ir by 2.6 Å. Its bare levels are that slab's, and the work is measured against it.", "The joined cell is the search's own, and wasn't started again from the lower bare film, so it may not be the lowest. A lower one would have a higher work, and could have another line-up and dipole.", "The comparison with measurements had each search's own bare slabs and joined cell, so it doesn't test a work that is found this way.", "The comparison with measurements had no search of the whole zone, and took every spin–orbit shift from r²SCAN, so it doesn't test how the edges of Ge₂As₂Te₅ are found here."]}, "run_times": ["structure search with the learned potential PET-MAD and D3 (198 atoms): 472 s on 16 vCPUs (Intel Xeon).", "r²SCAN+rVV10 potentials and edges of a bulk crystal in our DFT code (9 atoms): 10 s on 16 vCPUs (Intel Xeon).", "HSE06 band edges of a bulk crystal in our DFT code (9 atoms): 16 s on 16 vCPUs (Intel Xeon).", "r²SCAN+rVV10 relaxation of a slab in our DFT code, 7 runs (72 to 198 atoms): 80 to 1,709 s each on 16 vCPUs (AMD EPYC, Intel Xeon).", "r²SCAN+rVV10 single point of a slab in our DFT code, 3 runs (198 atoms): 600 to 1,326 s each on 60 vCPUs (AMD EPYC, Intel Xeon).", "r²SCAN+rVV10 single point of a slab in our DFT code, 4 runs (72 to 126 atoms): 39 to 278 s each on 16 vCPUs (AMD EPYC).", "r²SCAN+rVV10 relaxation of the film that starts from the table's slab in our DFT code (72 atoms): 100 s on 16 vCPUs (Intel Xeon).", "r²SCAN+rVV10 single point of the film that starts from the table's slab in our DFT code (72 atoms): 166 s on 16 vCPUs (Intel Xeon).", "HSE06 band edges of Ge₂As₂Te₅, at listed points and over the zone, in our DFT code (9 atoms): 25 s on 16 vCPUs (AMD EPYC).", "HSE06 band edges of Ge₂As₂Te₅ over the zone, without and with spin–orbit coupling, each started from r²SCAN, in our DFT code (9 atoms): 273 s on 16 vCPUs (Intel Xeon)."]}